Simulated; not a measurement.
{"title": "A molecule breaks one of a surface atom's bonds (the etchant: CHF₃; the proton's relay: none; the surface: amorphous Si₃N₄ with 4.3 F and 4.3 NH per nm²; the site: 2; the bond: to *N (a back bond); the atom's end groups: F₃; the atom's bonds to the solid: 1; the earlier steps: 2 × HF)", "sort": "a molecule breaks one of a surface atom's bonds", "series": [{"series": "A molecule breaks one of a surface atom's bonds (the proton's relay: none; the surface: amorphous Si₃N₄ with 4.3 F and 4.3 NH per nm²; the site: 2; the bond: to *N (a back bond); the atom's end groups: F₃; the atom's bonds to the solid: 1; the earlier steps: 2 × HF)", "what_changes": "the etchant", "here": "CHF₃"}, {"series": "A molecule breaks one of a surface atom's bonds (the etchant: CHF₃; the proton's relay: none; the atom's end groups: F₃; the atom's bonds to the solid: 1; the earlier steps: 2 × HF; the kind of bond: one to the solid)", "what_changes": "the surface and its site", "here": "amorphous Si₃N₄ with 4.3 F and 4.3 NH per nm²; site 2; (*N)SiF₃; bond to *N (a back bond)"}, {"series": "A molecule breaks one of a surface atom's bonds (the etchant: CHF₃; the proton's relay: none; the surface: amorphous Si₃N₄ with 4.3 F and 4.3 NH per nm²; the site: 2; the atom's end groups at first: F; the kind of bond: one to the solid; the earlier steps' gas: HF)", "what_changes": "the number of earlier steps on that atom", "here": "2, (*N)SiF₃, bond to *N (a back bond)"}], "method": "The structures were to be converged with r²SCAN+rVV10 on a slab, in VASP 6.6.1, after any search for them with a learned potential.", "no_result": "The potential found no product of an earlier step that holds together. ", "run_times": ["search for the lowest product with the learned potential PET-MAD and D3(BJ), 2 runs (97 atoms): 354 to 442 s each on 16 vCPUs (AMD EPYC, Intel Xeon)."]}